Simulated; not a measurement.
{"series": "The size of Fe on a site of Si in crystals with a gap, at the charge -1", "what_changes": "the host", "about": "These values are gathered from the members' own records, and the series may have further members that aren't given here. A pair of members is compared in the methods that have both. The methods disagree on it if two put it in opposite orders, each by more than any stated margin, and it's otherwise too close to tell if one is within that margin. Signs are counted likewise. A percentage is null where the mean size is within the margin. Agreement between methods doesn't show that they're right.", "quantities": [{"quantity": "the relaxation volume with the Fermi level tied to the valence band's edge, in Å³", "methods_and_checks": ["Plane-wave PAW DFT, from supercells' stresses, with each method on its own lattice. Against measurements, and as a share of their mean size, HSE06 missed the volumes of 12 dopants in Si, Ge, GaAs and diamond by 20% on average, the pressure shifts of 16 levels in Si, Ge, GaAs and InP by 19%, and the traceless dipoles of 6 defects in Si and diamond by 26%, with every clear sign right. Most of those levels' shifts are largely the band's own. No other host was checked, and so no oxide or nitride."], "members": [{"member": "3C-SiC", "HSE06": 4.7, "DD-r²SCAN": 4.8, "r²SCAN": 4.2}, {"member": "4H-SiC", "HSE06": 4.7, "DD-r²SCAN": 4.8, "r²SCAN": 4.3}, {"member": "SiGe ordered as zinc blende", "HSE06": 4.0, "DD-r²SCAN": 3.3, "r²SCAN": 2.8}, {"member": "orthorhombic Si2N2O", "HSE06": 11.4, "DD-r²SCAN": 11.5, "r²SCAN": 11.8}, {"member": "silicon", "HSE06": 3.2, "DD-r²SCAN": 2.4, "r²SCAN": 1.6}, {"member": "α-quartz", "note": "This volume may depend on the supercell."}, {"member": "β-Si3N4", "HSE06": 7.8, "DD-r²SCAN": 7.8, "r²SCAN": 7.7}]}]}